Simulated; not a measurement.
{"title": "Electromigration barriers: the Ni vacancy in Ni2Si", "crystal": {"formula": "Ni2Si", "structure": "δ phase", "space group": "Pnma (62)", "r²SCAN conventional cell's edges in Å, and its angles": [4.932, 3.698, 7.009, 90.0, 90.0, 90.0]}, "method": "Plane-wave PAW DFT in our DFT code, in a periodic cell of 144 sites, at the perfect crystal's lattice at 0 K, with no spin–orbit coupling or zero-point energy. The learned potential PET-MAD proposed the starting structures, and gives none of the values. Structures and vibrations are r²SCAN's, without spin, with 0.25 eV of Gaussian smearing and k-points about 0.26 Å⁻¹ apart. Energies are single points on an interpolated mesh that is three times as fine, extrapolated from 0.15 eV of smearing to none, each with a search for lower electronic and magnetic states at 0.32 Å⁻¹. PBEsol and RPBE take those structures, scaled to their own volumes of the crystal. The smooth cutoff's middle is 480 eV in r²SCAN and 360 eV in the others. Each energy is corrected to zero pressure, by r²SCAN's stress and bulk modulus. The vibrations of form 2 were run separately, in 17 minutes on an H100, and aren't among its listed runs.", "lab_check": "This method missed its lab check. The main method differed from the measured values of 12 energies of vacancies' formation and migration by 12% on average; 5 elements' activation energies of self-diffusion by 3% on average; 5 elements' diffusion coefficients at high temperatures by a factor of 6.9 on average (all too low); 7 tracers' activation energies in compounds by 27% on average (5 too high); and 4 tracers' diffusion coefficients in compounds by a factor of 110 on average (all too low). Those are in Al, Co, Cu, Mo, MoSi2, Ni2Si, Ni3Al, NiAl, TiAl and W, and we found no firm value for Ru, Rh or Ir. Only the compounds' tracers were outside our limits. Compounds were taken as exactly stoichiometric, though a slight excess of one element can move their energies by more than these misses.", "our_tests": "In r²SCAN, in five or six crystals of high symmetry, cells of over twice the size moved 24 single defects' formation energies by 2% on average (0.13 eV at most), and 10 vacancies' barriers by 2% (0.08 eV). One of those cells' 9 searches for an interstitial missed its lowest form, by 0.2 eV. Denser k-points moved such energies by under 1% on average, and prefactors by up to threefold. A second search, on another potential, repeated 20 of 20 defects' barriers, and VASP's single points differed on 13 by under 1% on average (0.04 eV at most). A search can still miss a lower form or route. ", "about": "As this defect travels it carries 1 Ni atom the other way. A migration barrier is the highest saddle of the lowest route found on which the defect advances without end, over the lowest form that has the same atoms, which needn't lie on that route. How much it carries depends on its number too, so the activation energy adds its formation energy, with atoms taken from or given to the bulk. That is an effective energy at 300 °C, with the chemical potentials that the bulk's single defects set at the exact composition. Rates are from classical harmonic transition-state theory, with the forms in equilibrium with each other, and are poor for barriers under about 0.15 eV. All methods use r²SCAN's vibrations of all the free atoms, in which any mode under 1.0 THz counts as that, but for a saddle's unstable one. Diffusion is that of a walk on the listed hops. A hop with no prefactor of its own takes that of r²SCAN's limiting one, and a form with no vibrations of its own takes the entropy of r²SCAN's lowest. The walk's count of parallel paths can be threefold off. The temperatures stand for a working chip, an accelerated test and the hottest step in making its wiring, at zero pressure. The current's force isn't calculated here. Lengths are in Å, volumes in Å³, charges in e and moments in μB. Bader charges are rough, and are left out where the program found their basins unstable.", "search": {"about": "The potential tried hops of near atoms of either element into an empty site, and of two in a chain where one alone fell back. The defect had to stay within about 5 Å across, with at most three further misplaced atoms or empty sites. It sought no saddle over 7 eV. r²SCAN screened the likely hops by single points, and refined the lowest routes by climbing-image elastic bands.", "on the potential": {"forms": 51, "elastic bands": 37}, "in r²SCAN": {"single points": 8, "relaxations": 2, "elastic bands": 4}}, "effective formation energy of its lowest form, eV": {"r²SCAN": 0.87, "PBEsol": 0.9, "RPBE": 0.8, "spread": "0.09 eV, or 11% of their mean size"}, "supercell": [[9.8632, 0.0, 7.0088], [9.8632, 0.0, -7.0088], [0.0, 11.0927, -7.0088]], "perfect crystal, in r²SCAN": {"Si": {"mean Bader charge": 0.57, "mean Bader volume": 10.3}, "Ni": {"mean Bader charge": -0.28, "mean Bader volume": 10.85}}, "forms, with energies over each method's lowest": [{"form": 1, "energy, eV": {"r²SCAN": 0.0, "PBEsol": 0.0, "RPBE": 0.0}, "in r²SCAN": {"parts": [{"part": "Ni vacancy", "site's multiplicity and symmetry": "4, .m.", "neighbours": {"Si": "1 at 2.09, 3 at 2.18, 1 at 2.70", "Ni": "1 at 2.40, 2 at 2.54, 1 at 2.62, 4 at 2.66"}, "neighbours in the perfect cell": {"Si": "4 at 2.30, 1 at 2.69", "Ni": "2 at 2.54, 1 at 2.56, 1 at 2.61, 2 at 2.64, 2 at 2.69"}, "neighbours' mean Bader charges": {"Si": 0.55, "Ni": -0.3}}], "structure": {"elements, in order": "Si48Ni95", "positions": [[3.92, 0.9244, 0.9071], [10.9223, 2.7644, -0.8081], [11.2812, 0.9243, -4.3076], [13.382, 2.692, -2.782], [8.7828, 0.9244, 0.8275], [15.8064, 2.7659, -0.8073], [6.1549, 0.9244, 2.7361], [18.3032, 2.7685, -2.6961], [8.8191, 4.6104, 0.8098], [5.9771, 6.471, -7.8137], [16.2369, 4.626, -4.3071], [8.4467, 6.4755, -9.7096], [8.8192, 8.331, -6.199], [15.8064, 10.1756, -7.816], [6.374, 8.3154, -4.3071], [8.4398, 10.1729, -2.6962], [13.7954, 0.9243, 0.7767], [10.9219, 2.7693, -7.8095], [11.3218, 0.9244, 2.7026], [3.4947, 2.7722, -2.6962], [13.7507, 4.6284, -6.2051], [10.8917, 6.4597, -0.8068], [11.2975, 4.62, -4.3115], [13.3526, 6.4598, -2.7086], [13.7695, 4.615, 0.792], [10.8916, 6.4818, -7.8156], [11.2966, 4.6205, 2.6965], [3.4895, 6.4817, -2.7086], [13.7694, 8.3265, -6.2167], [10.9219, 10.1722, -0.8007], [11.2964, 8.3211, -4.3124], [13.358, 10.1693, -2.6961], [3.8875, 8.3131, -6.205], [10.9222, 10.1771, -7.817], [1.4339, 8.3214, -4.3116], [13.3823, 10.2492, -9.7907], [8.8106, 0.9244, -6.1953], [5.9375, 2.771, -0.7913], [6.3639, 0.9244, -4.3052], [8.4276, 2.771, -2.6861], [8.8314, 4.6218, -6.2078], [5.977, 6.4705, -0.8049], [6.3599, 4.6212, -4.3081], [8.4468, 6.466, -2.7008], [8.8313, 8.3196, 0.8009], [5.9375, 10.1705, -7.8], [16.2232, 8.3202, -4.308], [8.4274, 10.1705, -9.6949], [14.5609, 0.9243, -1.6], [10.0704, 2.7694, -5.5783], [12.0996, 0.9243, -2.0774], [12.5343, 2.7629, -4.9492], [10.6969, 2.7681, -3.0947], [1.665, 0.9244, 0.4398], [13.2115, 2.7578, -0.4539], [9.6553, 0.9244, 5.5917], [5.1259, 2.7774, 1.4805], [17.0423, 0.9244, -2.0942], [7.5904, 2.7296, 2.0912], [9.0691, 0.9244, 3.0959], [15.6438, 2.8036, -3.0742], [6.5, 0.9244, 0.4565], [8.2187, 2.7697, -7.4273], [9.6578, 4.6136, -8.4499], [15.0056, 6.4717, -5.571], [17.0645, 4.6408, -2.0525], [17.4741, 6.4753, -4.944], [9.0218, 4.6151, 3.0872], [15.6268, 6.4704, -3.0889], [6.5532, 4.621, 0.4197], [8.2491, 6.476, -7.4254], [9.6579, 8.3279, -1.4411], [5.1259, 10.1641, -5.5283], [7.2013, 8.3005, -2.0524], [7.5904, 10.2119, -4.9176], [9.0217, 8.3264, -3.9216], [5.7809, 10.1378, -3.0743], [6.5533, 8.3205, -6.589], [18.0819, 10.1718, -7.4273], [4.7087, 0.9244, -1.444], [10.0703, 2.766, 1.4328], [2.255, 0.9244, -2.0477], [12.5463, 2.7781, 2.0427], [13.9448, 0.9244, 3.081], [10.7154, 2.7745, 3.9209], [11.5181, 0.9244, 0.4211], [3.3328, 2.7635, -0.3976], [14.5942, 4.6366, -1.4522], [10.0731, 6.482, -5.5656], [12.1321, 4.5874, -2.0687], [12.5412, 6.4695, -4.954], [13.9495, 4.6065, -3.9237], [10.7156, 6.4657, -3.0889], [11.4796, 4.6307, -6.5964], [13.1639, 6.4645, -0.4241], [4.7193, 4.6291, -1.4414], [10.0731, 6.4594, 1.4431], [2.2592, 4.6232, -2.0603], [2.678, 6.4721, -4.9539], [4.0875, 4.6203, -3.9238], [10.7155, 6.4758, -10.0976], [11.5005, 4.6117, 0.4116], [13.1639, 6.4771, -7.4329], [4.7193, 8.3125, -8.4501], [10.0703, 10.1755, -5.576], [12.1224, 8.3183, -2.0604], [12.5464, 10.1633, -4.966], [13.9508, 8.3212, -3.9238], [10.7152, 10.167, -3.0878], [11.5004, 8.3298, -6.5973], [3.3328, 10.178, -7.4063], [14.5942, 8.3049, -8.4611], [10.0703, 10.1721, -12.5871], [12.1321, 8.354, -9.0777], [2.6711, 10.1784, -4.9491], [4.0866, 8.3349, -3.9237], [10.6967, 10.1733, -10.1035], [11.4796, 8.3108, 0.4124], [13.2113, 10.1836, -7.4627], [9.6445, 0.9244, -1.4125], [15.0108, 2.7702, 1.4431], [7.1743, 0.9244, -2.0374], [7.6094, 2.7715, -4.9407], [9.013, 0.9244, -3.9098], [5.769, 2.7716, -3.0835], [16.4015, 0.9244, 0.4017], [8.2056, 2.7678, -0.4034], [9.6548, 4.6028, -1.4373], [5.1425, 6.4697, -5.571], [7.1844, 4.6249, -2.0628], [7.611, 6.466, -4.944], [9.0265, 4.6164, -3.9207], [5.7637, 6.471, -3.0889], [6.5576, 4.6189, -6.5931], [8.249, 6.4654, -0.4167], [9.6547, 8.3387, -8.4461], [15.0108, 10.1713, -5.5657], [7.1843, 8.3165, -9.0715], [17.4726, 10.17, -4.9408], [9.0262, 8.3251, -10.9295], [5.7692, 10.17, -10.0923], [16.4208, 8.3225, -6.593], [8.2056, 10.1737, -7.4122]]}}}, {"form": 2, "energy, eV": {"r²SCAN": 0.02, "PBEsol": 0.08, "RPBE": 0.02}, "in r²SCAN": {"parts": [{"part": "Ni vacancy", "site's multiplicity and symmetry": "4, .m."}], "its vibrations' entropy over form 1's, with thermal expansion, in k": -0.7, "its share of these defects at 300 °C": 0.26}}], "hops, with energies likewise": [{"hop": 1, "from form": 1, "to form": 2, "moves": ["Ni goes 2.51 Å, from Ni's site to Ni's site"], "saddle, eV": {"r²SCAN": 0.98, "PBEsol": 1.04, "RPBE": 0.81}, "r²SCAN Vineyard prefactor from form 1, THz": 2.0}, {"hop": 2, "from form": 2, "to form": 1, "moves": ["Ni goes 2.36 Å along about ⟨102⟩, from Ni's site to Ni's site"], "saddle, eV": {"r²SCAN": 1.13, "PBEsol": 1.12, "RPBE": 0.96}, "r²SCAN Vineyard prefactor from form 1, THz": 3.3}, {"hop": 3, "from form": 1, "to form": 2, "moves": ["Ni goes 2.64 Å, from Ni's site to Ni's site"], "saddle, eV": {"r²SCAN": 1.38, "PBEsol": 1.48, "RPBE": 1.17}, "r²SCAN Vineyard prefactor from form 1, THz": 0.98}, {"hop": 4, "from form": 2, "to form": 2, "moves": ["Ni goes 2.43 Å, from Ni's site to Ni's site"], "saddle, eV": {"r²SCAN": 1.39, "PBEsol": 1.38, "RPBE": 1.2}, "r²SCAN Vineyard prefactor from form 1, THz": 2.0}], "directions": {"along a": {"the hops in one period of r²SCAN's route, each in some orientation and sense": [3, 2, 3, 2], "limiting hop": {"r²SCAN": 3, "PBEsol": 4, "RPBE": 3}, "migration barrier, eV": {"r²SCAN": 1.38, "PBEsol": 1.38, "RPBE": 1.17, "spread": "0.21 eV, or 16% of their mean size"}, "activation energy, with its formation, eV": {"r²SCAN": 2.25, "PBEsol": 2.28, "RPBE": 1.98, "spread": "0.31 eV, or 14% of their mean size"}, "r²SCAN migration volume": 5.4, "rates": {"r²SCAN unstable mode, i THz": 3.6, "r²SCAN Vineyard prefactor from form 1, in the fixed cell, THz": 0.98, "prefactor with thermal expansion, as used, THz": 25.0, "prefactor in a method with another limiting hop or lowest form, from r²SCAN's vibrations of those, with thermal expansion, as used, THz": {"PBEsol": 14.0}, "log10 of the passages over one such saddle each way, per second, over the number of defects in the lowest form": {"100 °C": {"r²SCAN": -5.2, "PBEsol": -5.5, "RPBE": -2.4, "spread": 3.1}, "300 °C": {"r²SCAN": 1.3, "PBEsol": 1.0, "RPBE": 3.1, "spread": 2.1}, "400 °C": {"r²SCAN": 3.1, "PBEsol": 2.8, "RPBE": 4.6, "spread": 1.8}}}, "log10 of the defect's own diffusion coefficient at 300 °C, in cm²/s": {"r²SCAN": -13.9, "PBEsol": -14.2, "RPBE": -12.1}, "limiting saddle, in r²SCAN": {"moving atoms": [{"element": "Ni", "off the straight line": 0.38, "neighbours": {"Si": "1 at 2.13, 2 at 2.14", "Ni": "1 at 2.48, 2 at 2.50"}, "Bader charge": -0.78, "Bader volume": 13.6}], "structure": {"elements, in order": "Si48Ni95", "positions": [[3.8541, 0.9243, 1.0556], [10.9438, 2.7604, -0.8278], [11.0488, 0.9244, -4.5346], [13.4339, 2.8687, -2.6802], [8.7854, 0.9244, 0.813], [15.786, 2.7689, -0.7942], [6.1856, 0.9244, 2.7397], [18.2939, 2.7686, -2.7004], [8.8458, 4.6078, 0.8026], [5.9887, 6.4886, -7.8085], [16.2645, 4.6315, -4.305], [8.4371, 6.4819, -9.7167], [8.8458, 8.3338, -6.2062], [15.786, 10.1727, -7.8029], [6.4014, 8.3101, -4.305], [8.4306, 10.1729, -2.7005], [13.8089, 0.9244, 0.7745], [10.933, 2.7818, -7.8447], [11.3068, 0.9244, 2.6732], [3.5119, 2.7661, -2.6835], [13.7446, 4.6076, -6.1913], [10.888, 6.469, -0.7981], [11.2847, 4.6132, -4.2953], [13.3712, 6.4803, -2.6851], [13.7663, 4.6388, 0.8211], [10.888, 6.4725, -7.8068], [11.2922, 4.6223, 2.6969], [3.5081, 6.4613, -2.6851], [13.7664, 8.3028, -6.1877], [10.9329, 10.1597, -0.836], [11.2922, 8.3192, -4.3119], [13.3752, 10.1755, -2.6835], [3.8814, 8.3339, -6.1913], [10.9438, 10.1812, -7.8367], [1.4215, 8.3283, -4.2953], [13.434, 10.0728, -9.689], [8.7967, 0.9244, -6.2165], [5.9399, 2.7636, -0.781], [6.3784, 0.9244, -4.2955], [8.4619, 2.7717, -2.6752], [8.8076, 4.6311, -6.2147], [5.9886, 6.4528, -0.7997], [6.3649, 4.6191, -4.3045], [8.4371, 6.4596, -2.7079], [8.8075, 8.3104, 0.794], [5.9397, 10.1779, -7.7897], [16.2282, 8.3225, -4.3045], [8.4618, 10.1698, -9.6841], [14.5562, 0.9244, -1.5606], [10.0549, 2.7862, -5.6174], [12.7902, 0.9243, -3.3083], [12.5343, 2.7891, -4.9495], [10.7354, 2.7173, -3.0999], [1.6427, 0.9244, 0.3239], [13.2146, 2.7879, -0.4064], [9.6447, 0.9244, 5.5608], [5.1433, 2.7764, 1.479], [17.0463, 0.9244, -2.0819], [7.6018, 2.737, 2.0786], [9.0591, 0.9244, 3.081], [15.6922, 2.813, -3.0706], [6.5062, 0.9244, 0.4645], [8.2018, 2.773, -7.4358], [9.6585, 4.613, -8.4463], [15.0114, 6.4586, -5.5661], [17.0728, 4.6545, -2.0334], [17.4774, 6.4801, -4.9554], [9.0159, 4.6177, 3.0876], [15.6485, 6.4823, -3.0822], [6.5759, 4.6182, 0.4225], [8.2619, 6.4859, -7.4306], [9.6585, 8.3286, -1.4376], [5.1433, 10.1651, -5.5298], [7.2096, 8.287, -2.0333], [7.6018, 10.2046, -4.9303], [9.0158, 8.3238, -3.9211], [5.8292, 10.1285, -3.0706], [6.5758, 8.3234, -6.5864], [18.065, 10.1686, -7.4359], [4.7087, 0.9244, -1.449], [10.082, 2.7528, 1.4171], [2.2546, 0.9244, -2.1], [12.5442, 2.7768, 2.0546], [13.9599, 0.9244, 3.0737], [10.7012, 2.775, 3.9027], [11.5491, 0.9244, 0.3763], [3.3435, 2.7329, -0.3829], [14.5926, 4.657, -1.4296], [10.0751, 6.4732, -5.5598], [12.1169, 4.6314, -2.055], [12.5412, 6.47, -4.9312], [13.996, 4.6572, -3.9239], [10.7034, 6.4722, -3.0832], [11.4878, 4.6224, -6.5862], [13.1583, 6.4819, -0.4038], [4.7202, 4.6173, -1.4232], [10.0751, 6.4684, 1.449], [2.2581, 4.6097, -2.0621], [2.678, 6.4715, -4.9311], [4.094, 4.615, -3.9081], [10.7033, 6.4693, -10.092], [11.493, 4.6167, 0.4176], [13.1583, 6.4596, -7.4126], [4.7202, 8.3242, -8.432], [10.082, 10.1888, -5.5916], [12.1213, 8.332, -2.0621], [12.5442, 10.1647, -4.9542], [13.9572, 8.3265, -3.9081], [10.7012, 10.1665, -3.106], [11.4931, 8.3249, -6.5912], [3.3436, 10.2086, -7.3917], [14.5927, 8.2846, -8.4384], [10.0548, 10.1553, -12.6262], [12.1169, 8.3101, -9.0638], [2.6711, 10.1524, -4.9495], [4.1329, 8.2843, -3.924], [10.7352, 10.2242, -10.1087], [11.4879, 8.3191, 0.4226], [13.2146, 10.1536, -7.4152], [9.6668, 0.9244, -1.4109], [15.0077, 2.7826, 1.4674], [7.1733, 0.9244, -2.019], [7.6006, 2.782, -4.9506], [8.9212, 0.9244, -3.8963], [5.7783, 2.7685, -3.0736], [16.3736, 0.9244, 0.4052], [8.2107, 2.7691, -0.4069], [9.6652, 4.5942, -1.4523], [5.1482, 6.4829, -5.5662], [7.1904, 4.612, -2.0592], [7.6142, 6.4614, -4.9554], [9.0209, 4.6144, -3.9272], [5.7853, 6.4592, -3.0822], [6.539, 4.6273, -6.5908], [8.2618, 6.4556, -0.4218], [9.6652, 8.3474, -8.4611], [15.0077, 10.1591, -5.5414], [7.1905, 8.3295, -9.0679], [17.4638, 10.1595, -4.9507], [9.0208, 8.3271, -10.9361], [5.7784, 10.173, -10.0824], [16.4021, 8.3142, -6.5908], [8.2107, 10.1725, -7.4157]]}}}, "along b": {"the hops in one period of r²SCAN's route, each in some orientation and sense": [1, 1], "limiting hop": {"r²SCAN": 1, "PBEsol": 1, "RPBE": 1}, "migration barrier, eV": {"r²SCAN": 0.98, "PBEsol": 1.04, "RPBE": 0.81, "spread": "0.23 eV, or 24% of their mean size"}, "activation energy, with its formation, eV": {"r²SCAN": 1.85, "PBEsol": 1.93, "RPBE": 1.61, "spread": "0.32 eV, or 18% of their mean size"}, "r²SCAN migration volume": 3.1, "rates": {"r²SCAN unstable mode, i THz": 3.1, "r²SCAN Vineyard prefactor from form 1, in the fixed cell, THz": 2.0, "prefactor with thermal expansion, as used, THz": 13.0, "log10 of the passages over one such saddle each way, per second, over the number of defects in the lowest form": {"100 °C": {"r²SCAN": -0.1, "PBEsol": -0.9, "RPBE": 2.2, "spread": 3.1}, "300 °C": {"r²SCAN": 4.5, "PBEsol": 4.0, "RPBE": 6.0, "spread": 2.0}, "400 °C": {"r²SCAN": 5.8, "PBEsol": 5.4, "RPBE": 7.0, "spread": 1.6}}}, "log10 of the defect's own diffusion coefficient at 300 °C, in cm²/s": {"r²SCAN": -10.8, "PBEsol": -11.2, "RPBE": -9.3}, "limiting saddle, in r²SCAN": {"moving atoms": [{"element": "Ni", "off the straight line": 0.15, "neighbours": {"Si": "2 at 2.19, 1 at 2.23", "Ni": "1 at 2.50, 1 at 2.63, 1 at 2.70"}, "Bader charge": -0.34, "Bader volume": 12.7}], "structure": {"elements, in order": "Si48Ni95", "positions": [[4.0611, 0.8656, 0.7145], [10.9212, 2.7675, -0.8041], [11.1031, 0.8853, -4.3278], [13.3576, 2.8189, -2.5204], [8.8006, 0.9261, 0.8359], [15.8175, 2.7653, -0.8277], [6.0186, 0.9253, 2.6909], [18.3204, 2.7612, -2.7009], [8.8468, 4.612, 0.8119], [5.9963, 6.4637, -7.8265], [16.191, 4.6024, -4.3326], [8.4452, 6.4593, -9.7163], [8.8405, 8.3349, -6.203], [15.8233, 10.1797, -7.8165], [6.4012, 8.3141, -4.3141], [8.438, 10.1835, -2.7007], [13.7987, 0.9085, 0.7985], [10.9101, 2.7673, -7.7775], [11.3454, 0.9237, 2.7083], [3.4998, 2.778, -2.6707], [13.7051, 4.6384, -6.199], [10.8758, 6.4677, -0.8072], [11.3671, 4.5666, -4.3132], [13.3691, 6.4552, -2.7108], [13.7641, 4.6421, 0.8319], [10.882, 6.4923, -7.8241], [11.2974, 4.6284, 2.7176], [3.4904, 6.4962, -2.7021], [13.7685, 8.322, -6.2161], [10.9202, 10.183, -0.7983], [11.3005, 8.3174, -4.3183], [13.3597, 10.1587, -2.7126], [3.864, 8.3048, -6.1906], [10.9198, 10.1853, -7.8264], [1.45, 8.3495, -4.3174], [13.42, 10.255, -9.7731], [8.8278, 0.9364, -6.1942], [5.9731, 2.7745, -0.8147], [6.3671, 0.9305, -4.3118], [8.4334, 2.7907, -2.6821], [8.8489, 4.6193, -6.2084], [5.9808, 6.4713, -0.8092], [6.3455, 4.6295, -4.3212], [8.4624, 6.4686, -2.7074], [8.8207, 8.3171, 0.7948], [5.9641, 10.1548, -7.8188], [16.2277, 8.3058, -4.3144], [8.3829, 10.1539, -9.6996], [14.5596, 0.9173, -1.5305], [10.1003, 2.7762, -5.5445], [12.1084, 0.9116, -2.128], [13.1207, 1.7444, -4.4107], [10.7137, 2.7686, -3.0923], [1.7183, 0.9241, 0.459], [13.1908, 2.7718, -0.3259], [9.6615, 0.928, 5.5904], [5.1547, 2.8516, 1.3973], [17.0262, 0.9462, -2.1377], [7.5858, 2.6915, 2.1138], [9.1092, 0.9224, 3.1], [15.5582, 2.7859, -3.108], [6.5133, 0.9146, 0.4368], [8.2347, 2.7708, -7.4284], [9.6514, 4.6167, -8.4654], [15.0038, 6.4575, -5.582], [17.046, 4.6105, -2.0859], [17.4686, 6.4538, -4.9454], [9.0264, 4.6053, 3.0814], [15.6296, 6.4539, -3.0994], [6.5994, 4.6307, 0.4046], [8.2651, 6.4699, -7.4294], [9.658, 8.3374, -1.4426], [5.1648, 10.0922, -5.5597], [7.2089, 8.299, -2.0517], [7.5984, 10.2413, -4.914], [9.0204, 8.3355, -3.9256], [5.8049, 10.1351, -3.0777], [6.5948, 8.3005, -6.6022], [18.0946, 10.184, -7.4322], [4.7284, 0.9228, -1.4906], [10.0815, 2.7635, 1.4563], [2.2683, 0.9189, -2.0277], [12.5463, 2.7895, 2.0913], [13.946, 0.9267, 3.0845], [10.7356, 2.7747, 3.9479], [11.5182, 0.9264, 0.4113], [3.3074, 2.7703, -0.3671], [14.5779, 4.6394, -1.4246], [10.0759, 6.4961, -5.5666], [12.0972, 4.648, -2.0396], [12.5422, 6.4547, -4.9575], [13.8704, 4.5609, -3.9269], [10.7174, 6.4652, -3.1043], [11.4496, 4.6464, -6.5944], [13.1507, 6.4723, -0.4187], [4.7216, 4.6234, -1.4177], [10.0732, 6.4745, 1.4511], [2.2614, 4.6354, -2.0387], [2.6825, 6.4801, -4.9435], [4.0858, 4.6316, -3.8969], [10.7224, 6.492, -10.1007], [11.4828, 4.622, 0.4329], [13.1568, 6.4873, -7.4375], [4.7299, 8.2986, -8.4493], [10.084, 10.1782, -5.5732], [12.1234, 8.305, -2.0679], [12.5516, 10.16, -4.9663], [13.9568, 8.3091, -3.9279], [10.7274, 10.165, -3.0845], [11.4986, 8.3325, -6.6042], [3.3266, 10.1346, -7.4324], [14.5998, 8.312, -8.4592], [10.0685, 10.1669, -12.5944], [12.1325, 8.3732, -9.0875], [2.7032, 10.2413, -4.9142], [4.102, 8.3469, -3.9197], [10.6334, 10.1499, -10.093], [11.4729, 8.3205, 0.4105], [13.1969, 10.1768, -7.4582], [9.644, 0.9322, -1.4265], [15.017, 2.7755, 1.4506], [7.1742, 0.9326, -2.0396], [7.607, 2.7989, -4.9437], [8.9167, 0.9276, -3.8989], [5.7664, 2.782, -3.0892], [16.4174, 0.9318, 0.3995], [8.23, 2.7661, -0.393], [9.6485, 4.6005, -1.4377], [5.1555, 6.4809, -5.5793], [7.1887, 4.6372, -2.0818], [7.6226, 6.4525, -4.9436], [9.0699, 4.6195, -3.9271], [5.7616, 6.4786, -3.0914], [6.571, 4.6169, -6.6048], [8.2557, 6.4666, -0.4216], [9.6478, 8.3365, -8.456], [15.0125, 10.1646, -5.5707], [7.1843, 8.2968, -9.0789], [17.4617, 10.1563, -4.9641], [9.0166, 8.3107, -10.9406], [5.7757, 10.162, -10.1054], [16.4192, 8.321, -6.5985], [8.2267, 10.1775, -7.4104]]}}}, "along c": {"the hops in one period of r²SCAN's route, each in some orientation and sense": [2, 1, 2, 1], "limiting hop": {"r²SCAN": 2, "PBEsol": 2, "RPBE": 2}, "migration barrier, eV": {"r²SCAN": 1.13, "PBEsol": 1.12, "RPBE": 0.96, "spread": "0.17 eV, or 16% of their mean size"}, "activation energy, with its formation, eV": {"r²SCAN": 2.0, "PBEsol": 2.02, "RPBE": 1.77, "spread": "0.25 eV, or 13% of their mean size"}, "r²SCAN migration volume": 2.9, "rates": {"r²SCAN unstable mode, i THz": 4.1, "r²SCAN Vineyard prefactor from form 1, in the fixed cell, THz": 3.3, "prefactor with thermal expansion, as used, THz": 19.0, "log10 of the passages over one such saddle each way, per second, over the number of defects in the lowest form": {"100 °C": {"r²SCAN": -2.0, "PBEsol": -1.9, "RPBE": 0.2, "spread": 2.2}, "300 °C": {"r²SCAN": 3.3, "PBEsol": 3.4, "RPBE": 4.8, "spread": 1.5}, "400 °C": {"r²SCAN": 4.8, "PBEsol": 4.9, "RPBE": 6.1, "spread": 1.3}}}, "log10 of the defect's own diffusion coefficient at 300 °C, in cm²/s": {"r²SCAN": -11.7, "PBEsol": -11.6, "RPBE": -10.3}, "limiting saddle, in r²SCAN": {"moving atoms": [{"element": "Ni", "off the straight line": 0.2, "neighbours": {"Si": "2 at 2.19, 1 at 2.24", "Ni": "2 at 2.40, 1 at 2.48, 1 at 2.68"}, "Bader charge": -0.4, "Bader volume": 12.6}], "structure": {"elements, in order": "Si48Ni95", "positions": [[3.9601, 0.9245, 0.9062], [10.9434, 2.762, -0.8155], [11.2603, 0.9244, -4.3002], [13.37, 2.8231, -2.7232], [8.7935, 0.9244, 0.8068], [15.7129, 2.6854, -0.8194], [6.3686, 0.9244, 2.7227], [18.233, 2.7775, -2.7022], [8.8379, 4.6234, 0.7982], [5.9799, 6.4636, -7.8261], [16.2454, 4.6823, -4.3463], [8.4634, 6.4956, -9.7215], [8.838, 8.3182, -6.2106], [15.7127, 10.2562, -7.8282], [6.382, 8.2593, -4.3463], [8.3698, 10.164, -2.7023], [13.7837, 0.9245, 0.831], [10.9259, 2.756, -7.8148], [11.2645, 0.9244, 2.6999], [3.4933, 2.768, -2.6823], [13.7548, 4.6269, -6.2034], [10.8739, 6.4757, -0.8037], [11.3293, 4.6171, -4.3099], [13.3502, 6.4834, -2.7022], [13.7425, 4.6109, 0.7949], [10.8741, 6.4659, -7.8125], [11.2784, 4.6098, 2.7], [3.487, 6.4581, -2.7022], [13.7426, 8.3307, -6.2138], [10.9257, 10.1855, -0.8059], [11.2787, 8.3318, -4.3086], [13.3565, 10.1735, -2.6822], [3.8915, 8.3147, -6.2034], [10.9434, 10.1795, -7.8241], [1.4662, 8.3245, -4.3097], [13.37, 10.1184, -9.7319], [8.8289, 0.9244, -6.2105], [5.9424, 2.7757, -0.7901], [6.3481, 0.9244, -4.2778], [8.44, 2.7711, -2.6957], [8.8078, 4.6033, -6.219], [5.9798, 6.478, -0.8173], [6.3445, 4.6065, -4.3307], [8.4634, 6.446, -2.7127], [8.8078, 8.3383, 0.7898], [5.9424, 10.1659, -7.7988], [16.2076, 8.3351, -4.3307], [8.4398, 10.1705, -9.7045], [10.0782, 2.7695, -5.5821], [12.1202, 0.9243, -2.0616], [12.5598, 2.742, -4.9319], [14.4296, 0.9244, -2.9611], [10.7149, 2.7762, -3.0954], [1.6818, 0.9245, 0.4483], [13.2248, 2.7395, -0.4236], [9.6255, 0.9244, 5.5824], [5.1487, 2.7953, 1.4758], [16.9327, 0.9245, -2.0065], [7.6143, 2.7858, 2.0303], [8.9745, 0.9244, 3.1028], [15.7665, 2.9085, -3.0852], [6.5015, 0.9244, 0.4416], [8.1718, 2.7588, -7.4362], [9.6502, 4.5896, -8.447], [15.0082, 6.4888, -5.593], [17.0697, 4.706, -2.0478], [17.4804, 6.5082, -4.9527], [9.0135, 4.6273, 3.0863], [15.6142, 6.4949, -3.0991], [6.5691, 4.6382, 0.3938], [8.2584, 6.4676, -7.4364], [9.6502, 8.3519, -1.4383], [5.1487, 10.1463, -5.5329], [7.2065, 8.2355, -2.0478], [7.6144, 10.1557, -4.9784], [9.0138, 8.3142, -3.9225], [5.9033, 10.033, -3.0852], [6.5691, 8.3034, -6.6149], [18.0349, 10.1828, -7.4363], [4.7082, 0.9243, -1.445], [10.0709, 2.7582, 1.4213], [2.2331, 0.9243, -2.055], [12.5247, 2.7732, 2.0672], [13.9306, 0.9244, 3.1073], [10.656, 2.7645, 3.9248], [11.527, 0.9244, 0.421], [3.3364, 2.7588, -0.3875], [14.5836, 4.6221, -1.4429], [10.0683, 6.4557, -5.5655], [12.1199, 4.6323, -2.0454], [12.5341, 6.4877, -4.9609], [13.9553, 4.6513, -3.9325], [10.7228, 6.4727, -3.0934], [11.4845, 4.6201, -6.5979], [13.1522, 6.4711, -0.4215], [4.7159, 4.6284, -1.4413], [10.0682, 6.4858, 1.4433], [2.2467, 4.6039, -2.0634], [2.6708, 6.4538, -4.9609], [4.0799, 4.6073, -3.9265], [10.7227, 6.4688, -10.1022], [11.4705, 4.6245, 0.4194], [13.1524, 6.4706, -7.4303], [4.7159, 8.3132, -8.4499], [10.0709, 10.1834, -5.5875], [12.1098, 8.3375, -2.0633], [12.5247, 10.1684, -4.9417], [13.9429, 8.3343, -3.9264], [10.656, 10.177, -3.084], [11.4706, 8.317, -6.5893], [3.3363, 10.1827, -7.3962], [14.5836, 8.3195, -8.4518], [10.0782, 10.1722, -12.5908], [12.12, 8.3093, -9.0542], [2.6964, 10.1998, -4.932], [4.0919, 8.2903, -3.9325], [10.7148, 10.1654, -10.1041], [11.4843, 8.3215, 0.411], [13.225, 10.202, -7.4323], [9.6592, 0.9244, -1.431], [14.9982, 2.7618, 1.4392], [7.1795, 0.9245, -2.0412], [7.6104, 2.7683, -4.937], [9.008, 0.9244, -3.9202], [5.7622, 2.7739, -3.0801], [16.4219, 0.9244, 0.465], [8.2169, 2.7704, -0.4254], [9.6568, 4.6023, -1.4492], [5.1449, 6.4529, -5.5931], [7.1876, 4.6196, -2.0845], [7.6172, 6.4335, -4.9527], [9.0526, 4.6052, -3.937], [5.751, 6.4467, -3.0991], [6.5395, 4.5882, -6.6155], [8.2583, 6.4739, -0.4276], [9.6569, 8.3392, -8.458], [14.9982, 10.1798, -5.5694], [7.1876, 8.3218, -9.0931], [17.4736, 10.1732, -4.937], [9.0527, 8.3363, -10.9457], [5.7623, 10.1675, -10.0888], [16.4027, 8.3535, -6.6156], [8.217, 10.1711, -7.4342]]}}}}, "for reference, copper's vacancy, calculated alike": {"migration barrier, eV": {"r²SCAN": 0.81, "PBEsol": 0.82, "RPBE": 0.69}, "activation energy, with its formation, eV": {"r²SCAN": 1.96, "PBEsol": 2.07, "RPBE": 1.68}}, "run_times": ["r²SCAN relaxation of the crystal, and its stresses in each functional, in our DFT code (12 atoms): 153 s on 16 vCPUs (AMD EPYC).", "r²SCAN relaxation in our DFT code, 3 runs (143 to 144 atoms): 8 to 15 s each on one H200.", "r²SCAN single point, with a search for lower electronic states, in our DFT code (144 atoms): 531 s on 16 vCPUs (AMD EPYC).", "PBEsol single point, with a search for lower electronic states, in our DFT code, 7 runs (143 to 144 atoms): 16 to 24 s each on one H200.", "RPBE single point, with a search for lower electronic states, in our DFT code, 7 runs (143 to 144 atoms): 17 to 28 s each on one H200.", "r²SCAN vibrations in our DFT code, 7 runs (143 to 144 atoms): 29 to 1,514 s each on one H200.", "search for forms and paths on a learned potential (143 atoms): 490 s on 16 vCPUs (Intel Xeon).", "r²SCAN single points on proposed structures in our DFT code, 2 runs (143 atoms): 132 to 292 s each on 16 vCPUs (AMD EPYC).", "r²SCAN climbing-image elastic band in our DFT code, 4 runs (143 atoms): 31 to 36 s each on one H200.", "r²SCAN single point, with a search for lower electronic states, in our DFT code, 6 runs (143 atoms): 27 to 38 s each on one H200."]}